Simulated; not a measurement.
{"material": "a (001) superlattice of perovskite SrTiO₃ and CaZrO₃, with 1 and 1 planes of cations in turn, stress-free", "wanted": "its energy against competing phases", "series": ["a (001) superlattice of perovskite SrTiO₃ and another oxide, with 1 and 1 planes of cations in turn, stress-free: that oxide changes", "a (hkl) superlattice of perovskite SrTiO₃ and CaZrO₃, with 1 and 1 planes of cations in turn, stress-free: the layers' plane changes"], "method": "Plane-wave PAW DFT in VASP 6.6.1 (a patched build, r10), at 0 K and without spin, in a neutral periodic cell, Sr₄Ca₄Ti₄Zr₄O₂₄. It has a cutoff of 600 eV, mostly the GW potentials, a correction for Pulay stress, and 8 k-points, moved a quarter of a step off Γ. The learned potential PET-MAD searched for distortions from 34 shaken starts, and PBEsol relaxed its lowest 3 minima and went on from the lowest. Each functional relaxed the atoms and the lattice itself, and went on downhill wherever a vibration at Γ was unstable, alone or with a strain, whose stiffness was taken from the learned potential. So only distortions with this cell's period were tried. Each other phase has its own search and relaxations, in a cell and on a k-mesh of its own. HSE06's energies are for the r²SCAN+rVV10 structures, as PBEsol's on a fine k-mesh plus the hybrid's change from it on a coarse one.", "definitions": "A formula unit is that of the undoped host, SrTiO₃, with its share of any added or missing atoms. Energies have no zero-point or thermal part, and no surfaces. A cell's framework is the bonds of the cations on Ti's sites, up to 1.3 times each one's mean length. The cell counts as its phase while it keeps most of the ideal framework's bonds, gains few others, and keeps roughly its shape, so it may be tilted, distorted, or rebuilt around a dopant. Coordinations are Hoppe's effective ones. Other compounds of these elements, which weren't tried, may lie lower.", "known_errors": ["These energies have no check against measurements for such oxides.", "No superlattice has a check against measurements.", "In four cases, finer k-meshes moved these energies by up to 1.5 meV per formula unit (6% of that difference), and HSE06's by up to 4 meV (1% of that one).", "The learned potential slightly favours polar forms. Of the first 135 cells that were searched again from another seed, two ended lower, by 1 and 4 meV per formula unit. "], "a_formula_unit_could_split_into": {"perovskite SrTiO₃": 0.5, "perovskite CaZrO₃": 0.5}, "its energy over the compounds into which it could split, in meV per formula unit": {"r²SCAN+rVV10": 148.2, "PBEsol": 130.7, "LDA": 150.3, "HSE06": 133.0, "methods_agree_on_the_sign": "yes"}, "each_phase_in_r²SCAN+rVV10": {"perovskite": {"space_group": "Pc", "a_b_c_A": [3.971, 3.971, 3.953], "volume_per_formula_unit_A3": 62.34, "mean_bond_A_and_coordination": {"Sr": [2.644, 8.1], "Ca": [2.502, 7.4], "Ti": [1.942, 5.3], "Zr": [2.08, 6.0]}, "framework's_bonds": {"ideal": 48, "lost": 0, "new": 0}, "largest_shift_from_an_ideal_site_A": 0.64, "HSE06_gap_eV": 4.42}, "perovskite SrTiO₃": {"space_group": "Cc", "a_b_c_A": [3.899, 3.899, 3.894], "volume_per_formula_unit_A3": 59.2, "mean_bond_A_and_coordination": {"Sr": [2.743, 11.7], "Ti": [1.949, 5.9]}, "framework's_bonds": {"ideal": 24, "lost": 0, "new": 0}, "largest_shift_from_an_ideal_site_A": 0.13, "HSE06_gap_eV": 3.49}, "perovskite CaZrO₃": {"space_group": "Pnma", "a_b_c_A": [4.003, 4.003, 3.995], "volume_per_formula_unit_A3": 63.97, "mean_bond_A_and_coordination": {"Ca": [2.438, 6.3], "Zr": [2.098, 6.0]}, "framework's_bonds": {"ideal": 24, "lost": 0, "new": 0}, "largest_shift_from_an_ideal_site_A": 0.65, "HSE06_gap_eV": 5.68}}, "run_times": ["a search with the learned potential PET-MAD, 3 runs (20 to 40 atoms): 64 to 289 s each on 16 vCPUs (AMD EPYC).", "PBEsol relaxation in VASP, 4 runs (40 atoms): 284 to 578 s each on 32 vCPUs (AMD EPYC, Intel Xeon).", "PBEsol forces on displaced atoms in VASP, 4 runs (40 atoms): 1,254 to 1,632 s each on 32 vCPUs (AMD EPYC, Intel Xeon).", "r²SCAN+rVV10 relaxation in VASP (40 atoms): 1,101 s on 32 vCPUs (AMD EPYC).", "PBEsol permittivity and Born charges by perturbation theory in VASP, 2 runs (40 atoms): 1,917 to 2,317 s each on 32 vCPUs (AMD EPYC, Intel Xeon).", "r²SCAN+rVV10 forces on displaced atoms in VASP, 3 runs (40 atoms): 821 to 1,585 s each on 32 vCPUs (AMD EPYC).", "r²SCAN+rVV10 relaxation under constant forces in VASP, 2 runs (40 atoms): 1,419 to 1,744 s each on 32 vCPUs (AMD EPYC).", "r²SCAN+rVV10 levels on a fine mesh in VASP (40 atoms): 734 s on 32 vCPUs (Intel Xeon).", "PBEsol relaxation under constant forces in VASP, 2 runs (40 atoms): 267 to 416 s each on 32 vCPUs (AMD EPYC, Intel Xeon).", "PBEsol levels on a fine mesh in VASP, 2 runs (40 atoms): 349 to 351 s each on 32 vCPUs (Intel Xeon).", "LDA relaxation in VASP (40 atoms): 323 s on 32 vCPUs (AMD EPYC).", "LDA forces on displaced atoms in VASP (40 atoms): 1,065 s on 32 vCPUs (AMD EPYC).", "LDA permittivity and Born charges by perturbation theory in VASP (40 atoms): 4,403 s on 32 vCPUs (AMD EPYC).", "LDA relaxation under constant forces in VASP, 2 runs (40 atoms): 371 to 458 s each on 32 vCPUs (AMD EPYC).", "LDA levels on a fine mesh in VASP (40 atoms): 483 s on 32 vCPUs (Intel Xeon).", "HSE06 single point in VASP, 3 runs (20 to 40 atoms): 371 to 901 s each on 32 vCPUs (AMD EPYC, Intel Xeon).", "dielectric-dependent hybrid single point in VASP (40 atoms): 805 s on 32 vCPUs (AMD EPYC).", "PBEsol relaxation in VASP, 4 runs (20 atoms): 86 to 316 s each on 16 vCPUs (AMD EPYC, Intel Xeon).", "PBEsol forces on displaced atoms in VASP, 4 runs (20 atoms): 560 to 1,289 s each on 16 vCPUs (AMD EPYC).", "r²SCAN+rVV10 relaxation in VASP, 3 runs (20 atoms): 293 to 1,237 s each on 16 vCPUs (AMD EPYC).", "PBEsol permittivity and Born charges by perturbation theory in VASP, 2 runs (20 atoms): 764 to 1,308 s each on 16 vCPUs (AMD EPYC).", "r²SCAN+rVV10 forces on displaced atoms in VASP, 5 runs (20 atoms): 593 to 871 s each on 16 vCPUs (AMD EPYC).", "LDA relaxation in VASP, 2 runs (20 atoms): 154 to 856 s each on 16 vCPUs (AMD EPYC).", "LDA forces on displaced atoms in VASP, 3 runs (20 atoms): 135 to 442 s each on 16 vCPUs (AMD EPYC).", "PBEsol levels on a fine mesh in VASP, 2 runs (20 atoms): 126 to 176 s each on 16 vCPUs (AMD EPYC)."]}